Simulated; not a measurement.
{"material": "Fm-3m PtIn₂(111) on R-3 MgTiO₃(0001)", "family": "metals on semiconductors and insulators", "design": {"substrate": "MgTiO3", "film": "PtIn2", "fit": 1}, "method": "One abrupt interface between two stoichiometric slabs in vacuum, at 0 K, with the film strained to the substrate. Indices are on the axes of each space group's standard setting. Each crystal was relaxed beforehand in r²SCAN+rVV10 in VASP. The learned potential PET-MAD ranked its faces and endings, and with D3 chose the arrangement, and but for magnetic metals and some other magnets set the film's thinning and inner displacements and each slab's far face, which DFT holds as they are. r²SCAN+rVV10 in our DFT code (PAW, 480 eV, dipole correction) relaxed up to 6 Å on each side of the interface, and the same atoms of each slab alone, for up to three pairs of endings. The values are those of the pair with the highest work of separation less the cost of its two cuts, which is the potential's less what the bare slabs gain in DFT. Band edges are those of the unstrained bulk crystals in HSE06, plus any spin–orbit shift from r²SCAN in VASP, lined up by the atoms' potentials in each slab's middle, and followed to the interface along any field there.", "check_against_measurements": {"summary": "The barriers were compared with published measurements on 249 pairs, whatever face was measured and with a pair's two barriers related by its measured gap, and were 0.45 eV off for electrons and 0.53 for holes (root mean square), with the largest misses on wide gaps. Their differences between two substrates under one metal beat predicting none, though for electrons only narrowly without the gaps of over 5 eV, but those between two metals on one substrate didn't: they were 0.44 eV off against 0.38, though 70% of those measured at 0.2 eV or more had the right sign. The works were compared with those of 62 pairs, mostly from liquid drops on ceramics or glass and then raised by 28% (the median by which the solid metals' calculated surface energies exceed their liquids' measured surface tensions), and were 0.76 J/m² too high on average, most of all on nitrides, SiC and diamond, and their differences were worse than predicting none (1.04 against 0.54 J/m²). The dipole is unchecked. Where two metals' barriers were calculated to differ by 0.65 eV or more, the measured difference was typically a third of that, so a ranking of metals is the calculation's, and may not hold in real contacts. The 25 electron barriers that were calculated at 0.6 eV or less, with 1.5 eV or more for holes, were 0.5 eV too low on average. About a fifth of the library was added after this comparison: most of its magnets, ordered alloys and semimetals, every crystal of over 24 atoms, and those with Pr, Nd or a noble gas. Eleven electron barriers with those metals, seven of them Cr's, were then 0.77 eV off, or 0.43 without Cr on BN, which was 2.2 eV too low. Three more were stopped unfinished.", "properties": {"electron barrier": {"bar": "missed, with an error in a change of substrate of 0.63 eV, against a bar of 0.40 and 1.31 for predicting no change", "least_change_taken_as_resolved": "0.65 eV"}, "hole barrier": {"bar": "missed, with an error in a change of substrate of 0.80 eV, against a bar of 0.40 and 1.71 for predicting no change", "least_change_taken_as_resolved": "0.8 eV"}}, "failed": {"a barrier's change between two metals on one substrate": "an error of 0.44 eV, against a bar of 0.40 and 0.38 for predicting no change", "work of separation": "an error in a change of 1.04 J/m², against a bar of 0.45 and 0.54 for predicting no change"}}, "known_limit": "Against measurements of liquid metals on crystals with a gap, this method's works of separation did worse than predicting no change. They are those of ideal, clean faces, and can be many times the measured ones, above all on diamond, SiC and nitrides. Our DFT code often warns that a k-mesh, which is shifted off Γ, lacks the crystal's symmetry. For 107 bulk crystals with that warning, the HSE06 gaps were within 0.1 eV of VASP's. Its effect on the slabs is untested.", "warnings": ["Nothing tests how far the two crystals would react in time, or whether this interface could be grown. Other faces, endings or oxygen contents can give very different values."], "caution": "Some of these results are doubtful; see the notes after them.", "substrate": {"formula": "MgTiO3", "space_group": "R-3", "lattice_lengths_A": [5.045, 5.045, 13.805], "face": "(0001)", "cells_in_the_ending": 1, "outer_planes_before_relaxing": "Mg, O₃ at 0.9 Å, Ti at 1.7 Å, Ti at 2.3 Å", "on_the_relaxed_bare_face": "each element's outermost atom lies at a depth of 0.0 Å for Mg, 0.4 Å for O and 1.2 Å for Ti", "hse06_gap_eV": 5.27, "r2scan_rvv10_gap_without_spin_orbit_coupling_eV": 4.02, "spin_orbit_coupling_included": false, "bare_ionisation_energy_eV": 7.35, "bare_electron_affinity_eV": 2.08}, "film": {"formula": "PtIn2", "space_group": "Fm-3m", "lattice_lengths_A": [6.387, 6.387, 6.387], "face": "(111)", "cells_in_the_ending": 1, "outer_planes_before_relaxing": "In, Pt at 0.9 Å, In at 1.8 Å", "on_the_relaxed_bare_face": "each element's outermost atom lies at a depth of 0.0 Å for In and 1.0 Å for Pt", "note": "The lattice lengths are the unstrained crystal's, and the bare levels the strained film's.", "bare_work_function_eV": 4.14}, "fit": "4 cells of PtIn₂(111) on 3 of MgTiO₃(0001), with [1-10] along [10-10], in 66.1 Å² and 168 atoms; the film is strained by −3.3% and −3.3% in the plane and +4.4% along its normal", "values": {"electron_barrier_eV": 1.04, "hole_barrier_eV": 4.23, "work_of_separation_J_per_m2": 0.76, "shortest_distance_across_A": 2.42, "interface_dipole_eV": 1.03}, "standard_errors": {}, "definitions": {"electron_barrier_eV": "The substrate's conduction edge less the Fermi level.", "hole_barrier_eV": "The Fermi level less the substrate's valence edge.", "work_of_separation_J_per_m2": "The energy to part the interface into two relaxed slabs, with the film still strained.", "shortest_distance_across_A": "The shortest distance between an atom of the substrate and one of the film.", "interface_dipole_eV": "How far joining raises the film's levels against the substrate's, from where a common vacuum level puts them."}, "search": ["the learned potential PET-MAD, with D3's dispersion, relaxed 32 placings, and has a work of separation of 0.89 J/m² for this one", "MgTiO₃ ends, before relaxing and in one cell of its face, in Mg, O₃ at 0.9 Å, Ti at 1.7 Å, Ti at 2.3 Å", "PtIn₂ ends, before relaxing and in one cell of its face, in In, Pt at 0.9 Å, In at 1.8 Å"], "other_endings": [], "bonding": "shortest distance across 2.42 Å (In–O, the film's atom first); contacts within 1.17 times their covalent radii and 0.7 Å of both atoms' shortest: In–O 4.5 per nm² at 2.42–2.43 Å, Pt–Mg 1.5 per nm² at 2.65 Å, In–Mg 1.5 per nm² at 2.71 Å", "structure": {"cell_A": [[0.0, 8.738, 0.0], [-7.567, -4.369, 0.0], [0.0, 0.0, 46.08]], "symbols": "Mg O O O Ti Ti O O O Mg Mg O O O Ti Ti O O O Mg Mg O O O Ti Ti O O O Mg Mg O O O Ti Ti O O O Mg Mg O O O Ti Ti O O O Mg Mg O O O Ti Ti O O O Mg Mg O O O Ti Ti O O O Mg Mg O O O Ti Ti O O O Mg Mg O O O Ti Ti O O O Mg Mg O O O Ti Ti O O O Mg Mg O O O Ti Ti O O O Mg Mg O O O Ti Ti O O O Mg In Pt In In Pt In In Pt In In Pt In In Pt In In Pt In In Pt In In Pt In In Pt In In Pt In In Pt In In Pt In In Pt In In Pt In In Pt In In Pt In", "substrate_atoms": 120, "positions_from_the_learned_potential_A": [[-5.05, -0.0, 6.8], [-3.41, 2.73, 7.13], [-0.98, 1.59, 7.13], [-3.18, 0.05, 7.13], [-5.05, 2.91, 7.95], [-2.53, 1.46, 8.46], [-4.2, 1.59, 9.33], [-6.61, 2.84, 9.33], [-4.32, 4.31, 9.33], [-2.52, 4.37, 10.28], [-5.04, 2.91, 10.82], [-0.84, 1.29, 11.74], [-3.51, 0.08, 11.74], [-3.22, 2.99, 11.74], [-2.52, 1.46, 12.55], [-2.52, 4.37, 13.16], [-1.68, 0.17, 13.96], [-4.06, 1.37, 13.96], [-1.83, 2.83, 13.96], [-5.04, 2.91, 14.86], [-2.52, 1.46, 15.45], [-5.89, 4.2, 16.35], [-3.51, 3.0, 16.35], [-5.74, 1.54, 16.35], [-5.04, 0.0, 17.15], [-5.04, 2.91, 17.76], [-6.73, 3.08, 18.56], [-4.06, 4.28, 18.56], [-4.35, 1.37, 18.56], [-2.5, 1.45, 19.45], [-5.04, 0.0, 20.01], [-3.31, 2.91, 21.11], [-0.98, 1.56, 20.97], [-3.23, 0.07, 20.95], [-5.09, 2.89, 21.88], [-2.51, 1.44, 22.34], [-4.17, 1.61, 23.11], [-6.6, 2.82, 23.14], [-4.4, 4.35, 23.28], [-2.52, 4.37, 22.64], [-0.0, -0.0, 6.8], [-5.94, -1.64, 7.13], [-3.5, 5.96, 7.13], [-5.71, 4.42, 7.13], [-0.0, 2.91, 7.95], [-5.05, -2.91, 8.46], [-6.72, -2.78, 9.33], [-1.57, 2.84, 9.33], [-6.85, -0.06, 9.33], [-5.05, 0.0, 10.28], [-0.0, 2.91, 10.82], [-3.36, 5.66, 11.74], [-6.03, 4.45, 11.74], [-5.74, -1.37, 11.74], [-5.04, 5.82, 12.55], [-5.04, -0.0, 13.16], [-4.2, 4.53, 13.96], [-6.58, -3.0, 13.96], [-4.35, -1.54, 13.96], [-0.0, 2.91, 14.86], [-5.04, 5.82, 15.45], [-0.84, 4.2, 16.35], [-6.03, -1.37, 16.35], [-0.7, 1.54, 16.35], [-7.57, 4.37, 17.15], [-0.0, 2.91, 17.76], [-1.68, 3.08, 18.56], [-6.58, -0.08, 18.56], [-6.87, -2.99, 18.56], [-5.06, 5.81, 19.45], [-7.57, 4.37, 20.05], [-5.89, -1.61, 20.95], [-3.39, 5.78, 21.1], [-5.73, 4.43, 20.97], [-7.53, -1.48, 21.87], [-5.06, -2.92, 22.34], [-6.71, -2.76, 23.13], [-1.57, 2.76, 23.28], [-6.88, -0.05, 23.11], [-5.04, -0.01, 23.58], [-2.53, 4.37, 6.8], [-0.89, 7.1, 7.13], [-6.02, 1.59, 7.13], [-0.66, 4.42, 7.13], [-2.53, -1.46, 7.95], [-0.0, 5.82, 8.46], [-1.67, 5.96, 9.33], [-4.09, -1.53, 9.33], [-1.8, -0.06, 9.33], [-0.0, 0.0, 10.28], [-2.52, -1.46, 10.82], [-5.89, 1.29, 11.74], [-0.98, 4.45, 11.74], [-0.7, 7.36, 11.74], [-7.57, 1.46, 12.55], [-0.0, 8.74, 13.16], [-6.73, 0.17, 13.96], [-1.54, 5.74, 13.96], [-6.87, 2.83, 13.96], [-2.52, 7.28, 14.86], [-7.57, 1.46, 15.45], [-3.36, -0.17, 16.35], [-0.98, 7.37, 16.35], [-3.22, 5.91, 16.35], [-2.52, 4.37, 17.15], [-2.52, 7.28, 17.76], [-4.2, -1.29, 18.56], [-1.54, -0.08, 18.56], [-1.83, 5.74, 18.56], [-0.0, 5.84, 19.45], [-2.52, 4.37, 19.92], [-0.86, 7.11, 20.97], [-6.01, 1.54, 20.96], [-0.86, 4.42, 21.1], [-2.52, -1.41, 21.87], [-7.56, 1.47, 22.34], [-1.61, 6.0, 23.28], [-4.08, -1.57, 23.11], [-1.82, -0.06, 23.13], [-7.57, -4.37, 23.84], [-2.52, 4.41, 39.28], [-3.78, 2.22, 38.33], [-1.26, 2.22, 37.27], [-3.78, 2.22, 35.5], [-1.26, 2.22, 34.48], [-2.52, 4.41, 33.45], [-1.26, 2.22, 31.65], [-2.52, 4.41, 30.64], [-3.79, 2.2, 29.62], [-2.52, 4.41, 27.9], [-3.72, 2.27, 26.86], [-1.29, 2.36, 25.59], [-2.52, 0.04, 39.28], [-3.78, -2.15, 38.33], [-1.26, 6.59, 37.27], [-3.78, -2.14, 35.5], [-1.26, 6.59, 34.48], [-2.52, 0.04, 33.45], [-1.26, 6.59, 31.65], [-2.51, 0.03, 30.63], [-3.8, -2.12, 29.61], [-2.38, 0.03, 27.78], [-3.78, 6.52, 26.85], [-1.37, 6.48, 25.59], [-6.3, 2.22, 39.28], [-7.56, 0.04, 38.33], [-5.04, 0.04, 37.27], [-7.57, 0.04, 35.5], [-5.05, 0.04, 34.48], [-6.31, 2.22, 33.45], [-5.05, 0.04, 31.65], [-6.31, 2.23, 30.63], [-7.54, 0.04, 29.62], [-6.37, 2.34, 27.78], [-0.07, 4.42, 26.85], [-5.05, 0.05, 26.35], [-6.3, -2.15, 39.28], [-7.56, -4.33, 38.33], [-5.04, 4.4, 37.27], [-7.57, -4.33, 35.5], [-5.05, 4.41, 34.48], [-6.31, -2.15, 33.45], [-5.05, 4.41, 31.65], [-6.31, -2.15, 30.63], [-0.0, 0.04, 29.6], [-6.39, -2.27, 27.78], [-0.0, 0.03, 26.48], [-4.9, 4.36, 25.59]], "relaxed_positions_A": [[-5.05, -0.0, 6.8], [-3.41, 2.73, 7.13], [-0.98, 1.59, 7.13], [-3.18, 0.05, 7.13], [-5.05, 2.91, 7.95], [-2.53, 1.46, 8.46], [-4.2, 1.59, 9.33], [-6.61, 2.84, 9.33], [-4.32, 4.31, 9.33], [-2.52, 4.37, 10.28], [-5.04, 2.91, 10.82], [-0.84, 1.29, 11.74], [-3.51, 0.08, 11.74], [-3.22, 2.99, 11.74], [-2.52, 1.46, 12.55], [-2.52, 4.37, 13.16], [-1.68, 0.17, 13.96], [-4.06, 1.37, 13.96], [-1.83, 2.83, 13.96], [-5.04, 2.91, 14.86], [-2.52, 1.46, 15.45], [-5.89, 4.2, 16.35], [-3.51, 3.0, 16.35], [-5.74, 1.54, 16.35], [-5.04, 0.0, 17.15], [-5.04, 2.91, 17.76], [-6.73, 3.08, 18.56], [-4.06, 4.28, 18.56], [-4.35, 1.37, 18.56], [-2.5, 1.45, 19.48], [-5.04, 0.0, 20.05], [-3.31, 2.9, 21.1], [-0.98, 1.57, 20.96], [-3.21, 0.07, 20.94], [-5.1, 2.89, 21.89], [-2.51, 1.45, 22.35], [-4.19, 1.59, 23.09], [-6.62, 2.84, 23.13], [-4.4, 4.35, 23.29], [-2.52, 4.37, 22.68], [-0.0, -0.0, 6.8], [-5.94, -1.64, 7.13], [-3.5, 5.96, 7.13], [-5.71, 4.42, 7.13], [-0.0, 2.91, 7.95], [-5.05, -2.91, 8.46], [-6.72, -2.78, 9.33], [-1.57, 2.84, 9.33], [-6.85, -0.06, 9.33], [-5.05, 0.0, 10.28], [-0.0, 2.91, 10.82], [-3.36, 5.66, 11.74], [-6.03, 4.45, 11.74], [-5.74, -1.37, 11.74], [-5.04, 5.82, 12.55], [-5.04, 0.0, 13.16], [-4.2, 4.53, 13.96], [-6.58, -3.0, 13.96], [-4.35, -1.54, 13.96], [0.0, 2.91, 14.86], [-5.04, 5.82, 15.45], [-0.84, 4.2, 16.35], [-6.03, -1.37, 16.35], [-0.7, 1.54, 16.35], [-7.57, 4.37, 17.15], [0.0, 2.91, 17.76], [-1.68, 3.08, 18.56], [-6.58, -0.08, 18.56], [-6.87, -2.99, 18.56], [-5.06, 5.81, 19.48], [-7.57, 4.37, 20.09], [-5.9, -1.62, 20.94], [-3.4, 5.79, 21.1], [-5.72, 4.43, 20.96], [-7.52, -1.49, 21.89], [-5.05, -2.91, 22.35], [-6.71, -2.77, 23.13], [-1.56, 2.76, 23.29], [-6.85, -0.05, 23.08], [-5.04, 0.0, 23.71], [-2.53, 4.37, 6.8], [-0.89, 7.1, 7.13], [-6.02, 1.59, 7.13], [-0.66, 4.42, 7.13], [-2.53, -1.46, 7.95], [-0.0, 5.82, 8.46], [-1.67, 5.96, 9.33], [-4.09, -1.53, 9.33], [-1.8, -0.06, 9.33], [-0.0, 0.0, 10.28], [-2.52, -1.46, 10.82], [-5.89, 1.29, 11.74], [-0.98, 4.45, 11.74], [-0.7, 7.36, 11.74], [-7.57, 1.46, 12.55], [0.0, 8.74, 13.16], [-6.73, 0.17, 13.96], [-1.54, 5.74, 13.96], [-6.87, 2.83, 13.96], [-2.52, 7.28, 14.86], [-7.57, 1.46, 15.45], [-3.36, -0.17, 16.35], [-0.98, 7.37, 16.35], [-3.22, 5.91, 16.35], [-2.52, 4.37, 17.15], [-2.52, 7.28, 17.76], [-4.2, -1.29, 18.56], [-1.54, -0.08, 18.56], [-1.83, 5.74, 18.56], [-0.01, 5.84, 19.48], [-2.52, 4.37, 19.94], [-0.87, 7.11, 20.96], [-6.02, 1.55, 20.94], [-0.86, 4.42, 21.1], [-2.52, -1.39, 21.89], [-7.56, 1.47, 22.35], [-1.6, 6.01, 23.29], [-4.1, -1.53, 23.08], [-1.81, -0.05, 23.13], [-7.57, -4.36, 23.91], [-2.51, 4.41, 39.32], [-3.77, 2.22, 38.36], [-1.25, 2.22, 37.31], [-3.77, 2.23, 35.54], [-1.25, 2.22, 34.51], [-2.51, 4.41, 33.48], [-1.25, 2.22, 31.69], [-2.53, 4.39, 30.7], [-3.81, 2.16, 29.67], [-2.51, 4.42, 27.95], [-3.73, 2.25, 26.94], [-1.29, 2.34, 25.67], [-2.51, 0.04, 39.32], [-3.77, -2.15, 38.36], [-1.25, 6.59, 37.31], [-3.77, -2.14, 35.54], [-1.25, 6.59, 34.51], [-2.51, 0.04, 33.48], [-1.25, 6.59, 31.69], [-2.5, 0.02, 30.68], [-3.82, -2.16, 29.67], [-2.39, 0.02, 27.84], [-3.78, 6.52, 26.93], [-1.38, 6.46, 25.67], [-6.29, 2.22, 39.32], [-7.55, 0.04, 38.36], [-5.03, 0.04, 37.31], [-7.56, 0.04, 35.54], [-5.04, 0.04, 34.51], [-6.3, 2.22, 33.48], [-5.04, 0.04, 31.69], [-6.31, 2.23, 30.68], [-7.56, 0.01, 29.67], [-6.35, 2.34, 27.84], [-0.06, 4.42, 26.93], [-5.05, 0.02, 26.42], [-6.29, -2.15, 39.32], [-7.55, -4.33, 38.36], [-5.03, 4.41, 37.31], [-7.56, -4.33, 35.54], [-5.04, 4.41, 34.51], [-6.3, -2.14, 33.48], [-5.04, 4.41, 31.69], [-6.32, -2.17, 30.7], [-0.01, 0.02, 29.61], [-6.37, -2.24, 27.86], [0.01, 0.03, 26.56], [-4.91, 4.34, 25.67]], "largest_force_eV_per_A": 0.03}, "notes_on_the_results": {"warnings": ["The joined cell has rearranged, moving an atom of Mg in MgTiO₃ by 1.4 Å, and another search could end elsewhere.", "Alone, the slab of MgTiO₃ has rearranged, moving an atom of Mg by 1.3 Å, much as in the joined cell. Its bare levels are that slab's, and the work is measured against it."]}, "run_times": ["structure search with the learned potential PET-MAD and D3 (168 atoms): 219 s on 16 vCPUs (Intel Xeon).", "r²SCAN+rVV10 potentials and edges of a bulk crystal in our DFT code (10 atoms): 5 s on 16 vCPUs (AMD EPYC).", "HSE06 band edges of a bulk crystal in our DFT code (10 atoms): 7 s on 16 vCPUs (AMD EPYC).", "r²SCAN+rVV10 relaxation of a slab in our DFT code, 3 runs (48 to 168 atoms): 44 to 364 s each on 16 vCPUs (AMD EPYC).", "r²SCAN+rVV10 single point of a slab in our DFT code, 3 runs (48 to 168 atoms): 41 to 421 s each on 16 vCPUs (AMD EPYC)."]}